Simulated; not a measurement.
{"formula": "Li3Ag3P2S8", "space_group": "P1", "property": "effective masses", "method": {"name": "r²SCAN without spin–orbit coupling or phonons, as the bare bands' conductivity masses, averaged over each edge's carriers at 300 K", "program": "The DFT code and BoltzTraP2 26.3.1", "known_error": "In our tests against HSE06 with spin–orbit coupling, r²SCAN's mean masses were 8% off for the electrons of 12 semiconductors and 13% off for the holes of nine, which were mostly too light."}, "notes": ["A carrier's mass is the harmonic mean over directions.", "The distance to the next band is the least at one k-point, among the states within 0.1 eV of the edge.", "The remaining notes are on the crystal's structure and ground state.", "r²SCAN puts Cu's and Ag's filled d levels too high, so such a compound's gap is typically 0.6 to 1.1 eV too narrow, and can close."], "values": {"electron_mass_mₑ": 0.72, "electron_masses_by_direction_mₑ": {"along c": 0.39, "at 3° from a": 1.0, "at 2° from the normal to the ac plane": 1.6}, "electron_density_of_states_mass_mₑ": 0.92, "effective_density_of_conduction_states_at_300_K_per_cm3": 2.2e+19, "conduction_bottom_at": "Γ", "distance_to_the_next_conduction_band_eV": 0.01, "hole_mass_mₑ": 1.6, "hole_masses_by_direction_mₑ": {"at 18° from [01−1]": 0.88, "at 19° from [1−1−1]": 2.4, "at 13° from [110]": 3.0}, "hole_density_of_states_mass_mₑ": 2.0, "effective_density_of_valence_states_at_300_K_per_cm3": 7.1e+19, "valence_top_at": "Γ", "distance_to_the_next_valence_band_eV": 0.14}, "structure": {"cell": {"a": 6.412, "b": 6.635, "c": 7.706, "alpha": 89.82, "beta": 89.88, "gamma": 89.76}, "sites": [["Li", "1a", 0, 0, 0], ["Li", "1a", 0.0028, 0.9939, 0.4897], ["Li", "1a", 0.5059, 0.6223, 0.5012], ["Ag", "1a", 0.5, 0.1545, 0.2443], ["Ag", "1a", 0.5162, 0.6159, 0.9873], ["Ag", "1a", 0.989, 0.4504, 0.7387], ["P", "1a", -0.0012, 0.4931, 0.247], ["P", "1a", 0.4929, 0.1185, 0.7418], ["S", "1a", 0.3178, 0.5007, 0.2548], ["S", "1a", 0.3797, 0.9804, 0.9618], ["S", "1a", 0.3827, 0.9696, 0.527], ["S", "1a", 0.3876, 0.4108, 0.735], ["S", "1a", 0.8131, 0.1043, 0.7438], ["S", "1a", 0.882, 0.6424, 0.4602], ["S", "1a", 0.8946, 0.2008, 0.246], ["S", "1a", 0.9026, 0.6414, 0.0253]], "relaxed_in": "r²SCAN", "starting_structure": "a guess, made by putting other elements into another crystal's structure, and relaxing or resizing it with learned potentials"}, "ground_state": {"method": "r²SCAN", "program": "dft", "energy_above_hull_meV_per_atom": 1, "magnetic_order": "none"}, "run_times": {"this_property": ["r²SCAN single point with band energies, 5 runs (16 atoms, 36 k-points): from 21 s (bands at 82 k-points) to 47 s (bands at 320 k-points) on 16 vCPUs, summing to 2.8 min.", "BoltzTraP2, band interpolation and Boltzmann transport (16 atoms, 6 bands, 617 irreducible k-points): 9 s on 4 vCPUs (AMD EPYC).", "Together these used 45 vCPU-minutes."]}}